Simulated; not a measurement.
{"formula": "BiNb3Te3", "space_group": "P6_3/m", "property": "orbital make-up of the electronic states", "method": {"name": "r²SCAN+rVV10, with Löwdin's projections of the states", "program": "our DFT code", "known_error": "In our tests on 61 crystals, our DFT code and VASP agreed within 0.05 eV on a centre and 1 point on a share nine times in ten, but another choice of orbitals often changes a share by 10 to 60% of itself, and typically moves a centre by 0.1 eV, or by 0.3 for an early metal's d and 0.7 for a metal's p."}, "notes": ["Our DFT code projects the states on free atoms' orbitals, made orthogonal by Löwdin's method, and our own script averages over energy, so counts and shares are approximate.", "A shell's centre is the mean energy of the middle 80% of its filled states, over all its element's atoms, and its marks are the means around their 10% and 90% points. Its count includes its share of the bonds, so a formally empty shell has one too.", "Energies are from the Fermi level, and states are counted down to −17 eV. A shell may have gaps between its marks, so its centre is a mean and needn't be a level. Weight in a distant band can pull a mark far out, and the centre too.", "Densities of states are of both spins, and are converged to about 5%, except beside narrow peaks and in dips. Those at the Fermi level are averaged over about 0.1 eV, so beside a steep edge they take in its tail.", "The rest of the states lies in shells that aren't named, such as most elements' outer s, or in no orbital, as between the atoms. Most metals' empty p shells aren't projected on, so their neighbours' counts and shares take in part of that weight.", "These states are calculated without spin–orbit coupling, which would split Bi 6p and Te 5p."], "structure": {"cell": {"a": 10.669, "c": 3.743}, "sites": [["Bi", "2c", "1/3", "2/3", 0.25], ["Nb", "6h", 0.4876, 0.1035, 0.25], ["Te", "6h", 0.3369, 0.2733, 0.25]], "relaxed_in": "r²SCAN+rVV10", "starting_structure": "a guess, made by putting other elements into another crystal's structure, and relaxing or resizing it with learned potentials"}, "values": {"filled_shells": {"Bi 6s": {"electrons_per_atom": 1.6, "centre_eV": -11.4, "lower_mark_eV": -12.4, "upper_mark_eV": -8.9}, "Bi 6p": {"electrons_per_atom": 3.4, "centre_eV": -3.17, "lower_mark_eV": -5.4, "upper_mark_eV": -1.0}, "Nb 4d": {"electrons_per_atom": 4.4, "centre_eV": -2.19, "lower_mark_eV": -6.2, "upper_mark_eV": -0.4}, "Te 5s": {"electrons_per_atom": 1.7, "centre_eV": -11.63, "lower_mark_eV": -12.4, "upper_mark_eV": -8.3}, "Te 5p": {"electrons_per_atom": 4.2, "centre_eV": -3.33, "lower_mark_eV": -5.1, "upper_mark_eV": -1.4}}, "states_at_the_fermi_level_per_eV_per_atom": 0.36, "mean_states_per_eV_per_atom_in_ranges_from_the_fermi_level": {"−1.5 to 0 eV": 0.72, "−0.3 to 0 eV": 0.55, "0 to 0.3 eV": 0.3, "0 to 1.5 eV": 0.45}, "shares_at_the_fermi_level_percent": {"Nb 4d": 71, "Te 5p": 14, "Bi 6p": 11, "Te 5s": 1, "the rest": 3}, "states_at_the_fermi_level_per_eV_per_atom_of_its_element": {"Bi 6s": 0.011, "Bi 6p": 0.27, "Nb 4d": 0.61, "Te 5s": 0.005, "Te 5p": 0.12}}, "ground_state": {"method": "r²SCAN+rVV10", "program": "our DFT code", "energy_above_hull_meV_per_atom": 54, "magnetic_order": "none"}, "notes_on_the_results": {"notes": ["Within 1.5 eV of the Fermi level the density of states, per eV and atom and averaged over about 0.1 eV, is highest (1.13) at +1.25 eV. It stays above half of that from +1.07 to +1.38 eV. Within 1.5 eV of the Fermi level it is lowest (0.24) at +0.85 eV."]}, "run_times": {"this_property": ["Our DFT code, r²SCAN+rVV10 single point with density of states (14 atoms, 160 k-points, 882-point k-mesh for the density of states): 71 s on 16 vCPUs (Intel Xeon)."]}}